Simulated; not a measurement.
{"reaction": "Hf(N(CH3)2)3Cp + Si(OH)(NH2)3 → Hf(OSi(NH2)3)(N(CH3)2)3 + CpH", "site": "Si(OH)(NH2)3 stands for a silanol on nitride. The surface is silicon nitride.", "what": "Exchange. It breaks Hf–C and H–O, and makes Hf–O and H–C.", "abbreviations": {"CpH": "cyclopentadiene, C5H6", "Cp": "cyclopentadienyl, C5H5"}, "about": "In area-selective deposition, unwanted growth often starts at a few sites or flaws of the surface that should stay bare. This is one first reaction at such a site, of a precursor, a fragment of one, an inhibitor, a co-reactant or a by-product. The second reactant is a small molecule that stands for one site of a surface, and its other groups only cap the bonds that would go on into the solid. It's free in the gas, so it lacks the solid's stiffness, crowding and neighbouring sites, and a cap that bends round and binds can set a value or a trend. Each molecule is taken as a monomer, though some dimerise, as many of Al's do. The entropies and rates are those of two free molecules, so they don't give a chance of sticking to a surface. The reaction was listed by rule, so the same pair may react faster in another way, and its molecules may never have been made. A complex may be held by a cap, and needn't be the lowest. Formulas show which atoms were joined at the start, and no multiple bonds.", "method": {"program": "PySCF 2.15.1, in Gaussian basis sets with density fitting. Elements beyond Kr have scalar-relativistic core potentials, and lighter ones no relativity.", "search": "The learned potential OrbMol-v2 searched each molecule's shapes, conformers and spins. It sought the path from random guesses with the bonds half made, and by drawing the free molecules together, and followed each saddle down on both sides. Isomers of one complex are taken to interconvert freely.", "structures": "The lowest few forms of each molecule and the lowest path's saddles were relaxed in ωB97X-D3(BJ), in def2-TZVP with def2-SVP on C and H. So were that path's intermediates, and the reactants' complex and the deepest one where the potential binds them by over 34 kJ/mol, in one whole spin. That functional also gave the harmonic vibrations (by finite differences), the dipoles, the Mayer bond orders and the Hirshfeld charges, whose free atoms are spherical, spin-restricted Hartree–Fock ones.", "energies": "Single points on those structures in def2-TZVPD, with no counterpoise correction. ωB97M-V is the main method, and each molecule has the spin that is lowest in it. Open shells are unrestricted, and so is a singlet saddle, pair's complex or molecule with a partly filled d shell, where ωB97X-D3(BJ) finds that lower. Those states were tested for stability only in that functional, from which the others start. The d⁰ molecules of Cr, Ru and Os were tested too, unless a doubt says otherwise, but are taken as open shells only where all four functionals prefer that by 8 kJ/mol or more, since exact exchange favours it. Other singlet molecules are restricted and untested. r²SCAN has no exact exchange, and usually puts barriers too low. Spin–orbit coupling is left out, but for the levels of free O, OH and halogen atoms, which are from separate first-order PBE0 runs in our DFT code.", "thermal_terms": "Ideal gases at 1 bar, of rigid rotors with unscaled harmonic vibrations, each in one conformer. The entropy of modes under about 100 cm⁻¹ is damped by Grimme's formula. All the methods share these terms.", "rates": "Transition-state theory from the free reactants over each saddle, with Eckart's tunnelling. That is in series with their meeting, as hard spheres 5 Å across, and with the products' parting, by detailed balance with such a meeting (or for a single product, with its falling apart at kT/h). They're forward rates, in the limit of high pressure, with any complex in a steady state. An error of 10 kJ/mol changes one eightfold at 300 °C. The shared entropies' error can be tenfold too, and isn't in the spread."}, "known_errors": ["Against measurements on small molecules, ωB97M-V missed three of our five marks. Its reaction enthalpies are off by 7 kJ/mol on average (8%) in 27 cases with no transition metal, which passed, and by 20 (24%) in 14 with one, which missed. Its 16 rates of abstraction are off threefold on average, which passed. Its 12 other rates are off twentyfold, and their changes between like cases by 106%, which missed. The worst are its only two of transition metals: Ti(NMe2)4 with NH3 is ten million times too slow, for no known reason, and Fe(CO)4 with H2, which changes spin, 20,000 times too fast. Its 20 activation energies are off by 7 kJ/mol (42%), which missed. In that order CCSD(T), which lacks that Ti case, is off by 6%, 16%, elevenfold, eightfold and 21%. Four more cases have no calculated rate. Nearly all the rates are of silanes and germanes, and none is of Mo, W, Ru, Rh or Ir, nor of an exchange between centres, a silylation, an addition to an oxo or a transfer of O.", "In 47 random cases with a rate, most of them small, a separate search from other random starts gave one over ten times higher in 1 (2%), by 300,000 times, and over ten times lower in 2.", "DFT refines only the potential's lowest saddle for a stage, unless that fails. ", "No site's model was checked against a measurement on a surface. So a small difference between two sites may be chance."], "molecules": {"Hf(N(CH3)2)3Cp": {"spin": "singlet", "reacting_bonds": ["Hf–C 2.51 Å, order 0.35; summed over that group's 5 donor atoms, 1.60"], "charges_e": ["Hf +0.63"], "dipole_D": 0.23, "symmetry_number": 1}, "Si(OH)(NH2)3": {"spin": "singlet", "reacting_bonds": ["H–O 0.96 Å, order 0.94"], "dipole_D": 1.44, "symmetry_number": 1}, "Hf(OSi(NH2)3)(N(CH3)2)3": {"spin": "singlet", "reacting_bonds": ["Hf–O 2.04 Å, order 0.84"], "charges_e": ["Hf +0.72"], "dipole_D": 2.75, "symmetry_number": 1}, "CpH": {"spin": "singlet", "reacting_bonds": ["H–C 1.11 Å, order 0.92"], "dipole_D": 0.49, "symmetry_number": 2}}, "reaction_enthalpy_at_298_K_kJ_mol": {"ωB97M-V": -14.7, "PW6B95-D3(BJ)": -7.3, "PBE0-D3(BJ)": -11.9, "r²SCAN-D4": -15.3, "range": "8.0 kJ/mol, 65% of their mean size", "signs": "agree"}, "of_which_zero_point_kJ_mol": -1.7, "reaction_entropy_at_298_K_J_mol_K": -9.9, "ωB97M-V_reaction_free_energy_at_1_bar_kJ_mol": {"100 °C": -10.4, "200 °C": -8.4, "300 °C": -6.0, "400 °C": -3.5}, "paths": [{"whole_spin": "singlet", "tries": 224, "path": "The lowest found. A lower one may exist.", "stages": [{"saddle_between": "the reactants' complex and the products' complex, by descents on the potential, whose saddle is like this one", "imaginary_mode_cm-1": "1365i", "enthalpy_over_the_free_reactants_at_298_K_kJ_mol": {"ωB97M-V": 18.4, "PW6B95-D3(BJ)": 18.6, "PBE0-D3(BJ)": 10.7, "r²SCAN-D4": 3.5, "range": "15.1 kJ/mol, 118% of their mean size", "signs": "agree"}, "of_which_zero_point_kJ_mol": -7.6, "entropy_at_298_K_J_mol_K": -221.6, "parting": ["Hf–C 2.84 Å, order 0.26; summed over that group's 5 donor atoms, 0.53", "H–O 1.25 Å, order 0.37"], "forming": ["Hf–O 2.19 Å, order 0.54", "H–C 1.41 Å, order 0.49"], "other_bonds_between_the_two": ["Hf–N 2.49 Å, order 0.37"], "charge_on_the_first_reactants_atoms_e": -0.09, "structure_Å": "Hf 0.00 0.00 0.00; C 0.85 -2.57 1.56; H 0.70 -2.63 2.66; H -0.09 -2.90 1.09; H 1.64 -3.30 1.30; N 1.19 -1.23 1.15; C 2.39 -0.75 1.80; H 2.58 0.31 1.54; H 3.28 -1.34 1.51; H 2.30 -0.80 2.90; C 2.61 0.14 -1.70; H 3.01 0.21 -0.68; H 2.99 -0.80 -2.14; H 3.06 0.97 -2.29; N 1.16 0.20 -1.70; C 0.62 0.16 -3.04; H 0.97 -0.73 -3.60; H -0.48 0.12 -3.01; H 0.91 1.05 -3.65; C -2.94 -1.07 -0.82; H -3.46 -1.93 -0.35; H -3.29 -1.01 -1.87; H -3.29 -0.16 -0.30; N -1.51 -1.19 -0.73; C -1.01 -2.36 -1.44; H -1.29 -2.35 -2.51; H -1.40 -3.30 -1.00; H 0.09 -2.41 -1.39; C -1.88 2.43 2.62; H -2.20 3.47 2.66; C -0.67 1.90 3.22; H -0.08 2.40 4.00; C -0.71 0.48 3.02; H 0.02 -0.24 3.40; C -1.79 0.18 2.19; H -2.10 -0.82 1.88; C -2.53 1.40 1.97; H -3.46 1.49 1.40; N -0.28 4.46 0.51; H -0.47 5.29 -0.03; H -0.68 4.50 1.43; Si 0.12 2.99 -0.23; N 1.17 3.37 -1.52; H 1.87 4.08 -1.37; H 1.52 2.60 -2.07; N -1.17 1.99 -0.93; H -2.06 2.09 -0.45; H -1.31 2.05 -1.93; O 0.60 1.90 0.90; H 0.11 1.97 2.04"}], "lowest_complexes_found": [{"what": "the products' complex", "enthalpy_over_the_free_reactants_at_298_K_kJ_mol": {"ωB97M-V": -45.9, "PW6B95-D3(BJ)": -42.6, "PBE0-D3(BJ)": -41.6, "r²SCAN-D4": -44.0, "range": "4.3 kJ/mol, 10% of their mean size", "signs": "agree"}, "entropy_at_298_K_J_mol_K": -187.1, "parting": ["Hf–C 3.29 Å, order 0.10; summed over that group's 5 donor atoms, 0.15", "H–O 2.73 Å, order 0.00"], "forming": ["Hf–O 2.07 Å, order 0.78", "H–C 1.11 Å, order 0.90"], "other_bonds_between_the_two": ["Hf–N 2.45 Å, order 0.36"], "charge_on_the_first_reactants_atoms_e": 0.1}, {"what": "the reactants' complex", "enthalpy_over_the_free_reactants_at_298_K_kJ_mol": {"ωB97M-V": -39.3, "PW6B95-D3(BJ)": -37.8, "PBE0-D3(BJ)": -37.0, "r²SCAN-D4": -36.7, "range": "2.6 kJ/mol, 7% of their mean size", "signs": "agree"}, "entropy_at_298_K_J_mol_K": -198.9, "parting": ["Hf–C 2.50 Å, order 0.35; summed over that group's 5 donor atoms, 1.71", "H–O 0.98 Å, order 0.85"], "forming": ["Hf–O 3.43 Å, order 0.13", "H–C 3.03 Å, order 0.00"], "charge_on_the_first_reactants_atoms_e": 0.08}]}], "rates": {"°C": [100, 200, 300, 400], "log10_rate_constant_cm3_per_molecule_and_s": {"ωB97M-V": [-20.1, -19.6, -19.2, -18.9], "PW6B95-D3(BJ)": [-20.1, -19.6, -19.2, -18.9], "PBE0-D3(BJ)": [-19.1, -18.8, -18.5, -18.3], "r²SCAN-D4": [-18.2, -18.0, -17.9, -17.8], "range": [1.9, 1.6, 1.3, 1.1]}, "ωB97M-V_log10_chance_per_collision": [-10.5, -10.1, -9.7, -9.5], "ωB97M-V_limited_at_300_°C_by": "a saddle", "ωB97M-V_tunnelling_factor_at_the_highest_saddle": [3.3, 2.1, 1.7, 1.5]}, "doubts": ["Some of these results are doubtful; see the notes after them."], "notes_on_the_results": {"doubts": ["In the product the new group has bent back and binds the metal again (Hf–N 2.51 Å, order 0.29), which lowers its enthalpy and entropy. A surface may not allow that, unless it's by a neighbouring group of the site itself.", "The highest saddle is also held by another of the model's groups (Hf–N 2.49 Å, order 0.37). Unless that is a neighbouring group of the site itself, a surface may not offer it, so the saddle may lie too low."]}, "run_times": ["search over shapes, conformers and spins, with the learned potential OrbMol-v2, 2 runs (38 to 39 atoms): 230 to 257 s each on 16 vCPUs (AMD EPYC).", "ωB97X-D3(BJ) relaxations and vibrations, and single points in four functionals, in PySCF (38 atoms): 7,710 s on 16 vCPUs (AMD EPYC).", "search over shapes, conformers and spins, with the learned potential OrbMol-v2, 2 runs (11 to 12 atoms): 20 to 25 s each on 4 vCPUs (AMD EPYC, Intel Xeon).", "ωB97X-D3(BJ) relaxations and vibrations, and single points in four functionals, in PySCF (12 atoms): 212 s on 8 vCPUs (AMD EPYC).", "ωB97X-D3(BJ) relaxations and vibrations, and single points in four functionals, in PySCF (39 atoms): 6,589 s on 32 vCPUs (AMD EPYC).", "ωB97X-D3(BJ) relaxations and vibrations, and single points in four functionals, in PySCF (11 atoms): 154 s on 4 vCPUs (AMD EPYC).", "search for a reaction's path, with the learned potential OrbMol-v2 (50 atoms): 4,736 s on 16 vCPUs (AMD EPYC).", "ωB97X-D3(BJ) saddle search and vibrations, and single points in four functionals, in PySCF (50 atoms): 18,506 s on 32 vCPUs (Intel Xeon).", "ωB97X-D3(BJ) relaxation of a complex, its vibrations, and single points in four functionals, in PySCF, 2 runs (50 atoms): 21,838 to 24,037 s each on 32 vCPUs (AMD EPYC).", "search for a reaction's path, with the learned potential OrbMol-v2 (50 atoms): 2,299 s on 32 vCPUs (Intel Xeon)."]}